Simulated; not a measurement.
{"formula": "BaPoTeO6", "space_group": "P312", "property": "band gap", "method": {"name": "HSE06, without phonons or spin–orbit coupling, but for the values that name the coupling", "program": "dft", "known_error": "We have no test against measurement on compounds of Po or At, and in our tests on 56 of Tl, Pb or Bi, HSE06 without spin–orbit coupling missed the measured gap by 0.5 eV on average, and was usually too wide."}, "notes": ["HSE06's band edges were sought on its k-mesh, at points where the ground state's bands lie at or near their edges, and where its own levels pointed to a narrower gap. So a place that symmetry doesn't fix is usually taken from those bands, and is only rough.", "The change that spin–orbit coupling makes to the gap is from HSE06 made self-consistent with it.", "In our tests on 16 gaps under 4 eV, HSE06 with the coupling was 0.2 eV narrower than measured on average, and it can be 1 eV narrower in an ionic crystal.", "Coordinates of k are in the reciprocal axes of the conventional cell.", "The remaining notes are on the crystal's structure and ground state.", "Nearly all the compounds of Po from which the hull is built are copies of like elements' compounds, so a missing competing phase is likelier than usual."], "structure": {"cell": {"a": 5.652, "c": 5.603}, "sites": [["Ba", "1a", 0, 0, 0], ["Po", "1d", "1/3", "2/3", 0.5], ["Te", "1f", "2/3", "1/3", 0.5], ["O", "6l", 0.3984, 0.0406, 0.6987]], "relaxed_in": "r²SCAN", "starting_structure": "a guess, made by putting other elements into another crystal's structure, with its cell estimated from like compounds, by learned potentials and a fit to DFT's volumes"}, "values": {"band_gap_eV": 4.01, "gap_type": "indirect", "valence_top_at": "near k = (0.33, 0.33, 0.37)", "conduction_bottom_at": "A", "least_direct_gap_eV": 4.42, "least_direct_gap_at": "A", "band_gap_with_spin_orbit_eV": 3.42, "gap_type_with_spin_orbit": "indirect, but nearly direct", "least_direct_gap_with_spin_orbit_eV": 3.44}, "ground_state": {"method": "r²SCAN", "program": "dft", "energy_above_hull_meV_per_atom": 26, "band_gap_eV": 3.31, "band_gap_with_spin_orbit_eV": 2.77, "magnetic_order": "none"}, "run_times": {"this_property": ["HSE06 single point with band energies, 2 runs (9 atoms): 18 s (4×4×4 k-mesh, bands at 2 k-points) and 38 s (3×3×3 k-mesh, bands at 3 k-points) on 16 vCPUs.", "HSE06+SOC single point with band energies (9 atoms, 3×3×3 k-mesh, bands at 3 k-points): 2.4 min on 16 vCPUs (Intel Xeon).", "Together these used 54 vCPU-minutes."]}}